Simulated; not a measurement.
{"formula": "Sr5SiSb2", "space_group": "Pnma", "property": "effective masses", "method": {"name": "r²SCAN+rVV10 without spin–orbit coupling or phonons, as the bare bands' conductivity masses, averaged over each edge's carriers at 300 K", "program": "The DFT code and BoltzTraP2 26.3.1", "known_error": "In our tests against HSE06 with spin–orbit coupling, r²SCAN's mean masses were 8% off for the electrons of 12 semiconductors and 13% off for the holes of nine, which were mostly too light."}, "notes": ["A carrier's mass is the harmonic mean over directions.", "The distance to the next band is the least at one k-point, among the states within 0.1 eV of the edge.", "Spin–orbit coupling on its heavy atoms can change the masses markedly.", "The remaining notes are on the crystal's structure and ground state.", "Without spin–orbit coupling, a narrow gap in r²SCAN+rVV10 of a compound of Sb, Te, Hg or Tl can be too wide as well as too narrow."], "structure": {"cell": {"a": 13.569, "b": 9.879, "c": 8.465}, "sites": [["Sr", "4c", 0.0002, 0.25, 0.0518], ["Sr", "4c", 0.194, 0.25, 0.6567], ["Sr", "4c", 0.2849, 0.25, 0.1792], ["Sr", "8d", 0.0835, 0.525, 0.3306], ["Si", "4c", 0.0066, 0.25, 0.4463], ["Sb", "8d", 0.1695, 0.0047, 0.9523]], "relaxed_in": "r²SCAN+rVV10", "starting_structure": "a guess, made by putting other elements into another crystal's structure, and relaxing or resizing it with learned potentials"}, "values": {"electron_mass_mₑ": 0.82, "electron_masses_by_direction_mₑ": {"along b": 0.61, "along c": 0.87, "along a": 1.2}, "electron_density_of_states_mass_mₑ": 0.92, "effective_density_of_conduction_states_at_300_K_per_cm3": 2.2e+19, "conduction_bottom_at": "Γ", "distance_to_the_next_conduction_band_eV": 0.03, "hole_mass_mₑ": 1.5, "hole_masses_by_direction_mₑ": {"along a": 0.74, "along c": 2.7, "along b": 3.2}, "hole_density_of_states_mass_mₑ": 2.3, "effective_density_of_valence_states_at_300_K_per_cm3": 8.8e+19, "valence_top_at": "Γ", "distance_to_the_next_valence_band_eV": 0.0}, "ground_state": {"method": "r²SCAN+rVV10", "program": "dft", "energy_above_hull_meV_per_atom": 3, "magnetic_order": "none"}, "run_times": {"this_property": ["r²SCAN+rVV10 single point with band energies, 6 runs (32 atoms, 24 k-points): from 20 s (bands at 16 k-points) to 3.1 min (bands at 320 k-points) on 16 vCPUs (AMD EPYC), summing to 10 min.", "BoltzTraP2, band interpolation and Boltzmann transport (32 atoms, 14 bands, 497 irreducible k-points): 6 s on 4 vCPUs (AMD EPYC).", "Together these used 2.8 vCPU-hours."]}}